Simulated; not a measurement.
{"material": "amorphous Al₅₆Si₃₂Y₇Sc₅ oxide", "family": "silicate, aluminate and oxynitride glasses", "design": {"Al": 56, "Mg": 0, "Sr": 0, "La": 0, "Y": 7, "Sc": 5, "Ta": 0, "Ti": 0, "nitrogen": 0}, "nominal_atomic_percent": {"Al": 21.05, "Si": 12.03, "Y": 2.63, "Sc": 1.88, "O": 62.41}, "method": "One small cell of this glass, which a learned potential quenched from the melt. r²SCAN in the DFT code relaxed the atoms without spin, in a cell whose volume the potential had set, and HSE06 was run on the result. A gap lies between a cell's highest filled and lowest empty levels at Γ, so tail and defect states count. The formation energy is from the elements' crystals and O₂ and N₂ molecules, with no correction. The quench is many orders of magnitude faster than any real melt's, and the glass has no hydrogen or pores, so a deposited film may be denser or lighter. This composition may crystallise or unmix when it is really melted.", "check_against_measurements": "None of these values has been checked against measurements.", "atoms_in_the_cell": {"Al": 16, "O": 48, "Sc": 2, "Si": 9, "Y": 2}, "shows_crystalline_order": false, "formation_energy_ev_per_atom": -3.139, "r2scan_gap_ev": 4.451, "hse06_gap_ev": 5.532, "relaxation": {"converged": true, "steps": 6, "energy_change_ev": -0.067, "largest_force_left_ev_per_angstrom": 0.05}, "structure_from_the_learned_potential": {"cubic_cell_side_angstrom": 9.949, "positions_angstrom": {"Al": [[9.09, 5.971, 7.631], [8.578, 0.545, 5.488], [0.332, 0.309, 0.632], [8.163, 4.354, 0.243], [5.354, 0.379, 5.802], [9.865, 8.133, 5.372], [7.254, 8.105, 6.749], [2.952, 8.171, 6.698], [0.772, 0.703, 7.409], [4.209, 5.409, 6.904], [6.876, 4.1, 6.664], [2.731, 3.119, 0.333], [0.027, 2.982, 2.375], [1.262, 7.882, 1.251], [8.607, 9.745, 2.632], [6.393, 6.219, 9.193]], "O": [[4.247, 6.216, 5.364], [0.198, 9.73, 6.072], [9.692, 8.784, 1.484], [9.574, 1.279, 1.943], [8.94, 7.544, 6.843], [8.856, 9.065, 4.222], [1.803, 7.712, 5.393], [9.784, 3.464, 4.055], [4.483, 8.686, 5.768], [1.691, 2.066, 6.802], [2.327, 9.428, 7.824], [6.666, 3.663, 4.922], [3.133, 6.647, 7.753], [7.436, 0.66, 9.008], [1.897, 7.204, 2.707], [4.257, 3.026, 1.179], [9.885, 6.539, 4.444], [8.688, 3.057, 9.196], [0.093, 0.602, 8.957], [0.816, 5.443, 7.668], [3.43, 3.9, 6.768], [1.344, 6.89, 9.797], [7.99, 1.436, 4.046], [6.359, 4.626, 0.438], [2.624, 1.661, 9.377], [8.993, 1.759, 6.866], [8.497, 4.81, 6.43], [4.418, 9.595, 9.486], [6.676, 7.131, 5.409], [7.487, 6.601, 2.604], [6.509, 7.792, 8.27], [4.241, 1.272, 6.746], [4.801, 4.873, 2.774], [8.178, 5.803, 9.12], [8.962, 4.287, 1.761], [2.681, 4.614, 9.408], [6.565, 2.937, 2.446], [2.942, 2.521, 4.654], [7.021, 9.78, 6.205], [5.203, 7.824, 3.305], [7.026, 9.192, 1.906], [5.87, 7.277, 0.664], [6.708, 2.648, 7.529], [1.698, 3.208, 1.803], [5.456, 1.276, 4.318], [5.819, 5.275, 7.625], [1.99, 9.44, 0.616], [2.055, 5.105, 4.402]], "Sc": [[6.292, 9.248, 9.747], [3.114, 3.828, 3.228]], "Si": [[8.002, 1.949, 8.228], [1.562, 6.598, 4.138], [6.394, 7.656, 2.176], [3.217, 2.381, 6.252], [5.187, 7.4, 4.863], [1.977, 5.877, 8.759], [2.918, 0.094, 9.301], [5.492, 3.93, 1.668], [6.617, 2.308, 3.959]], "Y": [[8.234, 5.128, 3.843], [0.708, 3.83, 5.928]]}}, "structure_relaxed_by_dft": {"cubic_cell_side_angstrom": 9.949, "positions_angstrom": {"Al": [[9.089, 5.979, 7.638], [8.577, 0.534, 5.483], [0.343, 0.29, 0.642], [8.147, 4.339, 0.243], [5.361, 0.407, 5.809], [9.863, 8.133, 5.38], [7.238, 8.099, 6.743], [2.974, 8.181, 6.703], [0.735, 0.723, 7.418], [4.209, 5.411, 6.894], [6.882, 4.101, 6.649], [2.748, 3.107, 0.327], [0.029, 2.977, 2.361], [1.294, 7.888, 1.279], [8.596, 9.749, 2.646], [6.39, 6.219, 9.202]], "O": [[4.231, 6.241, 5.364], [0.198, 9.734, 6.066], [9.721, 8.778, 1.523], [9.563, 1.276, 1.926], [8.924, 7.545, 6.842], [8.831, 9.051, 4.235], [1.805, 7.711, 5.416], [9.791, 3.459, 4.044], [4.506, 8.697, 5.776], [1.683, 2.077, 6.809], [2.318, 9.423, 7.822], [6.696, 3.685, 4.905], [3.151, 6.649, 7.759], [7.401, 0.656, 8.988], [1.931, 7.201, 2.733], [4.243, 3.017, 1.227], [9.896, 6.55, 4.448], [8.655, 3.045, 9.191], [0.084, 0.582, 8.972], [0.82, 5.464, 7.688], [3.426, 3.904, 6.756], [1.364, 6.888, 9.824], [7.989, 1.42, 4.042], [6.347, 4.615, 0.448], [2.61, 1.656, 9.367], [8.991, 1.744, 6.869], [8.51, 4.81, 6.437], [4.422, 9.586, 9.436], [6.676, 7.116, 5.401], [7.502, 6.618, 2.581], [6.502, 7.786, 8.27], [4.225, 1.28, 6.747], [4.815, 4.852, 2.806], [8.17, 5.796, 9.127], [8.965, 4.289, 1.755], [2.703, 4.614, 9.401], [6.583, 2.936, 2.442], [2.919, 2.53, 4.651], [7.019, 9.778, 6.201], [5.217, 7.824, 3.299], [7.027, 9.188, 1.88], [5.848, 7.27, 0.663], [6.693, 2.638, 7.488], [1.695, 3.217, 1.781], [5.455, 1.323, 4.342], [5.816, 5.272, 7.618], [2.014, 9.441, 0.627], [2.055, 5.096, 4.419]], "Sc": [[6.283, 9.25, 9.733], [3.11, 3.821, 3.21]], "Si": [[7.971, 1.946, 8.212], [1.568, 6.59, 4.157], [6.403, 7.656, 2.159], [3.203, 2.383, 6.243], [5.191, 7.405, 4.854], [1.991, 5.884, 8.771], [2.922, 0.087, 9.293], [5.494, 3.924, 1.686], [6.633, 2.32, 3.956]], "Y": [[8.239, 5.141, 3.827], [0.704, 3.833, 5.912]]}}, "run_times": ["a learned potential's quench at 7 K/ps in LAMMPS, 4 melts to a run, 4 runs (399 atoms): 4,223 to 4,359 s each on 4 vCPUs (AMD EPYC).", "a learned potential's quench of 6 small cells in LAMMPS (80 atoms): 204 s on 4 vCPUs (AMD EPYC).", "r²SCAN relaxation, 6 runs (77 to 80 atoms): 23 to 64 s each on 16 vCPUs (Intel Xeon).", "r²SCAN single point, 6 runs (77 to 80 atoms): 7 to 17 s each on 16 vCPUs (Intel Xeon).", "HSE06 single point, 6 runs (77 to 80 atoms): 10 to 27 s each on 16 vCPUs (AMD EPYC, Intel Xeon)."]}